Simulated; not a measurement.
{"formula": "La(TeO3)Cl", "space_group": "Pnma", "property": "orbital make-up of the electronic states", "method": {"name": "r²SCAN, with Löwdin's projections of the states", "program": "our DFT code", "known_error": "In our tests on 61 crystals, our DFT code and VASP agreed within 0.05 eV on a centre and 1 point on a share nine times in ten, but another choice of orbitals often changes a share by 10 to 60% of itself, and typically moves a centre by 0.1 eV, or by 0.3 for an early metal's d and 0.7 for a metal's p."}, "notes": ["Our DFT code projects the states on free atoms' orbitals, made orthogonal by Löwdin's method, and our own script averages over energy, so counts and shares are approximate.", "A shell's centre is the mean energy of the middle 80% of its filled states, over all its element's atoms, and its marks are the means around their 10% and 90% points. Its count includes its share of the bonds, so a formally empty shell has one too.", "What a shell has below the lowest energy that is counted, as in the 2s bands of N, O and F, is left out, so its count can be short.", "Energies are from the valence-band top, and states are counted down to −12 eV, or −17 for Te 5s. A shell may have gaps between its marks, so its centre is a mean and needn't be a level. Weight in a distant band can pull a mark far out, and the centre too.", "The shares of the highest filled and the lowest empty state are means over any states that are degenerate with them. Those within 0.3 eV can differ, since a flatter band nearby can outweigh that state.", "The rest of the states lies in shells that aren't named, such as most elements' outer s, or in no orbital, as between the atoms. Most metals' empty p shells aren't projected on, so their neighbours' counts and shares take in part of that weight.", "The d shell of La is wide enough to take in part of the neighbours' states, so its weight in the filled states can be too high.", "The f shell of La is empty in the free atom, so its count is mixed in from other states, and its weight in the filled states depends much on the projection.", "r²SCAN puts the empty f levels of La too low, so their share of the lowest empty states can be too high.", "These states are calculated without spin–orbit coupling, which would split Te 5p.", "The remaining notes are on the crystal's structure and ground state.", "The gap in r²SCAN is typically 20 to 30% too narrow, by our tests."], "values": {"filled_shells": {"La 5d": {"electrons_per_atom": 1.1, "centre_eV": -2.33, "lower_mark_eV": -4.5, "upper_mark_eV": -1.0}, "La 4f": {"electrons_per_atom": 0.2, "centre_eV": -1.49, "lower_mark_eV": -3.9, "upper_mark_eV": -0.5}, "Te 5s": {"electrons_per_atom": 1.3, "centre_eV": -7.51, "lower_mark_eV": -9.7, "upper_mark_eV": -0.5}, "Te 5p": {"electrons_per_atom": 1.9, "centre_eV": -3.6, "lower_mark_eV": -4.5, "upper_mark_eV": -0.9}, "Cl 3p": {"electrons_per_atom": 5.5, "centre_eV": -1.18, "lower_mark_eV": -2.0, "upper_mark_eV": -0.6}, "O 2p": {"electrons_per_atom": 4.9, "centre_eV": -1.93, "lower_mark_eV": -4.4, "upper_mark_eV": -0.5}}, "shares_within_0.3_eV_of_the_valence_band_top_percent": {"O 2p": 58, "Cl 3p": 15, "Te 5s": 10, "Te 5p": 9, "La 5d": 2, "La 4f": 1, "the rest": 3}, "shares_within_0.3_eV_of_the_conduction_band_bottom_percent": {"Te 5p": 54, "O 2p": 16, "La 5d": 8, "La 4f": 6, "Cl 3p": 1, "the rest": 15}, "shares_of_the_highest_filled_state_percent": {"O 2p": 63, "Te 5s": 12, "Te 5p": 11, "Cl 3p": 7, "La 5d": 5, "the rest": 3}, "shares_of_the_lowest_empty_state_percent": {"Te 5p": 52, "O 2p": 15, "La 5d": 12, "La 4f": 4, "the rest": 16}}, "structure": {"cell": {"a": 7.561, "b": 7.374, "c": 9.514}, "sites": [["La", "4c", 0.1061, 0.25, 0.0371], ["Te", "4c", 0.1879, 0.25, 0.6284], ["Cl", "4c", 0.4509, 0.25, 0.18], ["O", "4c", 0.2433, 0.25, 0.8179], ["O", "8d", 0.1516, 0.5715, 0.0661]], "relaxed_in": "r²SCAN", "starting_structure": "a guess, made by putting other elements into another crystal's structure, and relaxing or resizing it with learned potentials"}, "ground_state": {"method": "r²SCAN", "program": "our DFT code", "energy_above_hull_meV_per_atom": 0, "magnetic_order": "none"}, "run_times": {"this_property": ["Our DFT code, r²SCAN single point with density of states (24 atoms, 48 k-points, 384-point k-mesh for the density of states): 1.7 min on 16 vCPUs (Intel Xeon)."]}}